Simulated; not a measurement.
{"formula": "EuAt2·2H2O", "space_group": "C2/c", "property": "Bader charges", "method": {"name": "r²SCAN, with Bader's analysis of the density", "program": "our DFT code", "known_error": "In our tests on over 100 crystals, our DFT code's and VASP's mean charges of an element differed by 0.01 e in the median, and by about 0.3 e at most, in perchlorates, where our DFT code's match a calculation with all the electrons."}, "notes": ["A Bader charge is not an oxidation state: in a salt it's usually smaller, and in an alloy it also counts how the atoms share the space.", "Our own script averages the atoms' charges, and gives any maximum of the density on a bond between two like atoms of a non-metal or metalloid to those atoms.", "The values leave out spin–orbit coupling.", "The remaining notes are on the crystal's structure and ground state.", "Nearly all the compounds of At from which the hull is built are copies of like elements' compounds, so a missing competing phase is likelier than usual.", "r²SCAN can make the volume of a compound of divalent Eu 5% too small. Spin–orbit coupling, left out unless a result names it, is strong in At. In our r²SCAN tests it raised four astatides' formation energies by 0.2 eV per At atom, lowered KAtF₄'s by as much, and narrowed the astatides' gaps by up to 0.9 eV.", "r²SCAN puts europium's filled 4f states too high, so the real gap may be much wider than r²SCAN's.", "The ground state's two gaps alone don't show whether spin–orbit coupling has inverted the bands.", "With spin–orbit coupling a gap in r²SCAN is usually too narrow, unless the bands are inverted, so it needn't be nearer the real one than the gap without.", "r²SCAN can choose the wrong magnetic order, or give one to a crystal that really has none."], "caution": "The crystal's structure or ground state is in some doubt; see the notes after the results.", "values": {"mean_charges_e": {"Eu": 1.59, "O": -1.27, "H": 0.59, "At": -0.71}, "mean_basin_volumes_Å3": {"Eu": 21.8, "O": 16.4, "H": 2.5, "At": 49.9}}, "structure": {"cell": {"a": 10.907, "b": 7.573, "c": 8.397, "beta": 108.57}, "sites": [["Eu", "4e", 0, 0.0919, 0.25], ["O", "8f", 0.0112, 0.1964, 0.9468], ["H", "8f", 0.0622, 0.273, 0.6091], ["H", "8f", 0.0865, 0.2713, 0.957], ["At", "8f", 0.2039, 0.4709, 0.3336]], "relaxed_in": "r²SCAN", "starting_structure": "a guess, made by putting other elements into another crystal's structure, with its cell estimated from like compounds, by learned potentials and a fit to DFT's volumes"}, "ground_state": {"method": "r²SCAN", "program": "our DFT code", "energy_above_hull_meV_per_atom": 3, "magnetic_order": "ferromagnetic", "kind_of_order_is_decided_in_this_method": false}, "notes_on_the_results": {"notes": ["The remaining notes are on the crystal's structure and ground state.", "The magnetic order is undecided, since the lowest states are too close to rank with confidence.", "The gap depends on the order: in r²SCAN and on the same k-points, another state, with opposed spins and no net moment, has a gap that is 0.14 eV wider."]}, "run_times": {"this_property": ["Our DFT code, r²SCAN single point with Bader charges (18 atoms, 144 k-points, spin-polarised): 54 s on 16 vCPUs (Intel Xeon)."]}}